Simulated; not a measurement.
{"series": "Wet etching by H₂O₂ with F⁻, as an oxidant, with 3 further water molecules: Si(SiH₃)–SiH₃, with OH or F on the centre", "what_changes": "the number of F groups on the centre", "about": "These values are gathered from the members' own records, and the series may have further members that aren't given here. A pair of members is compared in the methods that have both. The methods disagree on it if two put it in opposite orders, each by more than any stated margin, and it's otherwise too close to tell if one is within that margin. Signs are counted likewise. A percentage is null where the mean size is within the margin. Agreement between methods doesn't show that they're right.", "quantities": [{"quantity": "the free-energy barrier at 25 °C, in kJ/mol, as the largest rise from the separate reactants, their complex or an intermediate", "methods_and_checks": ["Each cluster is a free molecule, whose name gives the bond that breaks after a dash, or as atoms 1 and 2 of its SMILES, and one step's rate isn't a film's etch rate. The functionals' values are def2-TZVPD single points by PySCF 2.15.1, in SMD water unless another continuum is named, on B3LYP-D4's structures, which a learned potential proposed, and with B3LYP-D4's vibrations. Any CCSD(T) is Psi4 1.11's DLPNO, with MP2's correction to the basis limit and ωB97M-V's solvation. The separate reactants are the cluster alone, and the etchant with its waters, each at 1 mol/L but for water, which is pure. Every method's barrier is along the path whose top is the lowest found by ωB97M-V, though it may start from a minimum beside that path, and every method's highest free energy is on that same path, which needn't be the lowest by the other methods. These calculations missed their check against measurements. ωB97M-V's barriers are 13 kJ/mol (17%) off on average for molecules in water, and order 49 of 53 clearly different pairs rightly, but its differences are about as far off as the measured ones are large. Against films' etch rates it's 27 kJ/mol (30%) off for Si, Ge and their compounds, and 44 (54%) too low for metals' oxides. It orders only 24 of 35 clear pairs of films rightly, and wrongly makes nitride faster than silica in dilute HF, and Ge slower than Si in H₂O₂.", "In our oxidations by peroxides, ωB97M-V is on average 14 kJ/mol (about 12% of the barrier) above CCSD(T) at 100 highest saddles whose O–O is over 1.7 Å, by up to 49, but on average level with it at 292 shorter ones. So a barrier with a long O–O is probably too high, and its choice between two mechanisms with unlike O–O lengths is unreliable.", "The products' complex is the lowest oxidised form that was found, which may lie further steps beyond the last saddle.", "The etchant's parts start together, and the cost of bringing them together from a dilute bath is left out."], "members": [{"member": "Si(SiH₃)(OH)₂–SiH₃", "note": "Oxidation in several steps. Its zero leaves out the coming together of F⁻ and H₂O₂ from a dilute bath, whose free energy is −6 kJ/mol by ωB97M-V at 1 mol/L, from three waters round each.", "ωB97M-V": 75.5, "PBE0-D3(BJ)": 68.3, "r²SCAN-D4": 56.4, "LC-ωPBE-D3(BJ)": 98.8, "ωB97M-V in C-PCM": 59.4}, {"member": "Si(SiH₃)F₂–SiH₃", "note": "Oxidation in several steps. Its zero leaves out the coming together of F⁻ and H₂O₂ from a dilute bath, whose free energy is −6 kJ/mol by ωB97M-V at 1 mol/L, from three waters round each.", "ωB97M-V": 54.5, "PBE0-D3(BJ)": 40.2, "r²SCAN-D4": 31.1, "LC-ωPBE-D3(BJ)": 76.6, "CCSD(T)": 53.0, "ωB97M-V in C-PCM": 49.9}], "agreement": {"margin": 4.0, "all methods": {"on_each_member's_sign": {"agree": 2, "disagree": 0}, "on_each_pair's_order": {"agree": 1, "disagree": 0}}, "PBE0-D3(BJ) against ωB97M-V": {"on_each_member's_sign": {"agree": 2, "disagree": 0}, "on_each_pair's_order": {"agree": 1, "disagree": 0}, "mean_difference": -10.8, "mean_absolute_difference_as_percent_of_the_mean_size": 16.5, "mean_absolute_difference_in_changes_between_members_as_percent_of_their_mean_size": 33.8}, "r²SCAN-D4 against ωB97M-V": {"on_each_member's_sign": {"agree": 2, "disagree": 0}, "on_each_pair's_order": {"agree": 1, "disagree": 0}, "mean_difference": -21.2, "mean_absolute_difference_as_percent_of_the_mean_size": 32.7, "mean_absolute_difference_in_changes_between_members_as_percent_of_their_mean_size": 20.5}, "LC-ωPBE-D3(BJ) against ωB97M-V": {"on_each_member's_sign": {"agree": 2, "disagree": 0}, "on_each_pair's_order": {"agree": 1, "disagree": 0}, "mean_difference": 22.7, "mean_absolute_difference_as_percent_of_the_mean_size": 34.9, "mean_absolute_difference_in_changes_between_members_as_percent_of_their_mean_size": 5.7}, "ωB97M-V in C-PCM against ωB97M-V": {"on_each_member's_sign": {"agree": 2, "disagree": 0}, "on_each_pair's_order": {"agree": 1, "disagree": 0}, "mean_difference": -10.4, "mean_absolute_difference_as_percent_of_the_mean_size": 15.9, "mean_absolute_difference_in_changes_between_members_as_percent_of_their_mean_size": 54.8}}}, {"quantity": "the path's highest free energy above the separate reactants at 25 °C, in kJ/mol", "methods_and_checks": ["Each cluster is a free molecule, whose name gives the bond that breaks after a dash, or as atoms 1 and 2 of its SMILES, and one step's rate isn't a film's etch rate. The functionals' values are def2-TZVPD single points by PySCF 2.15.1, in SMD water unless another continuum is named, on B3LYP-D4's structures, which a learned potential proposed, and with B3LYP-D4's vibrations. Any CCSD(T) is Psi4 1.11's DLPNO, with MP2's correction to the basis limit and ωB97M-V's solvation. The separate reactants are the cluster alone, and the etchant with its waters, each at 1 mol/L but for water, which is pure. Every method's barrier is along the path whose top is the lowest found by ωB97M-V, though it may start from a minimum beside that path, and every method's highest free energy is on that same path, which needn't be the lowest by the other methods. These calculations missed their check against measurements. ωB97M-V's barriers are 13 kJ/mol (17%) off on average for molecules in water, and order 49 of 53 clearly different pairs rightly, but its differences are about as far off as the measured ones are large. Against films' etch rates it's 27 kJ/mol (30%) off for Si, Ge and their compounds, and 44 (54%) too low for metals' oxides. It orders only 24 of 35 clear pairs of films rightly, and wrongly makes nitride faster than silica in dilute HF, and Ge slower than Si in H₂O₂.", "In our oxidations by peroxides, ωB97M-V is on average 14 kJ/mol (about 12% of the barrier) above CCSD(T) at 100 highest saddles whose O–O is over 1.7 Å, by up to 49, but on average level with it at 292 shorter ones. So a barrier with a long O–O is probably too high, and its choice between two mechanisms with unlike O–O lengths is unreliable.", "The products' complex is the lowest oxidised form that was found, which may lie further steps beyond the last saddle.", "The etchant's parts start together, and the cost of bringing them together from a dilute bath is left out."], "members": [{"member": "Si(SiH₃)(OH)₂–SiH₃", "ωB97M-V": 75.5, "PBE0-D3(BJ)": 68.3, "r²SCAN-D4": 56.4, "LC-ωPBE-D3(BJ)": 98.8, "ωB97M-V in C-PCM": 59.4}, {"member": "Si(SiH₃)F₂–SiH₃", "ωB97M-V": 54.4, "PBE0-D3(BJ)": 40.2, "r²SCAN-D4": 31.1, "LC-ωPBE-D3(BJ)": 76.6, "CCSD(T)": 53.0, "ωB97M-V in C-PCM": 47.1}], "agreement": {"margin": 4.0, "all methods": {"on_each_member's_sign": {"agree": 2, "disagree": 0}, "on_each_pair's_order": {"agree": 1, "disagree": 0}}, "PBE0-D3(BJ) against ωB97M-V": {"on_each_member's_sign": {"agree": 2, "disagree": 0}, "on_each_pair's_order": {"agree": 1, "disagree": 0}, "mean_difference": -10.7, "mean_absolute_difference_as_percent_of_the_mean_size": 16.5, "mean_absolute_difference_in_changes_between_members_as_percent_of_their_mean_size": 33.2}, "r²SCAN-D4 against ωB97M-V": {"on_each_member's_sign": {"agree": 2, "disagree": 0}, "on_each_pair's_order": {"agree": 1, "disagree": 0}, "mean_difference": -21.2, "mean_absolute_difference_as_percent_of_the_mean_size": 32.6, "mean_absolute_difference_in_changes_between_members_as_percent_of_their_mean_size": 19.9}, "LC-ωPBE-D3(BJ) against ωB97M-V": {"on_each_member's_sign": {"agree": 2, "disagree": 0}, "on_each_pair's_order": {"agree": 1, "disagree": 0}, "mean_difference": 22.7, "mean_absolute_difference_as_percent_of_the_mean_size": 35.0, "mean_absolute_difference_in_changes_between_members_as_percent_of_their_mean_size": 5.2}, "ωB97M-V in C-PCM against ωB97M-V": {"on_each_member's_sign": {"agree": 2, "disagree": 0}, "on_each_pair's_order": {"agree": 1, "disagree": 0}, "mean_difference": -11.7, "mean_absolute_difference_as_percent_of_the_mean_size": 18.0, "mean_absolute_difference_in_changes_between_members_as_percent_of_their_mean_size": 41.7}}}]}